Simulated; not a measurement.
{"material": "C2/m Sc₂Si₂O₇(010) on Fm-3m PbS(111)", "family": "junctions of semiconductors and insulators", "design": {"substrate": "PbS", "film": "Sc2Si2O7", "fit": 1}, "method": "One abrupt interface between two stoichiometric slabs in vacuum, at 0 K, with the film strained to the substrate. Indices are on the axes of each space group's standard setting. Each crystal was relaxed beforehand in r²SCAN+rVV10 in VASP. The learned potential PET-MAD ranked its faces and endings, and with D3 chose the arrangement, and but for magnetic metals and some other magnets set the film's thinning and inner displacements and each slab's far face, which DFT holds as they are. r²SCAN+rVV10 in our DFT code (PAW, 480 eV, dipole correction) relaxed up to 6 Å on each side of the interface, and the same atoms of each slab alone, for up to three pairs of endings. The values are those of the pair with the highest work of separation less the cost of its two cuts, which is the potential's less what the bare slabs gain in DFT. Band edges are those of the unstrained bulk crystals in HSE06, plus any spin–orbit shift, lined up by the atoms' potentials in each slab's middle, and followed to the interface along any field there. The spin–orbit shifts of PbS are HSE06's own, on that build. They're how far the whole zone's edges move, against the mean potential, when the coupling is turned on.", "check_against_measurements": {"summary": "The valence offsets were compared with published measurements on 103 pairs, whatever face was measured, and the conduction offsets on 40, many of them derived from measured gaps. They were 0.91 and 0.93 eV off (root mean square). Half of the valence offsets were within 0.38 eV, but 19 missed by over 1 eV, and the worst by 3.9 eV. Sorted afterwards, those with a face that is said to be made neutral by a partly filled plane, or with a warning of a field, did no better than predicting no change, and those with a gap of over 6 eV were about 1.2 eV off. The work and the dipole are unchecked. About a fifth of the library was added after this comparison: most of its magnets, ordered alloys and semimetals, every crystal of over 24 atoms, and those with Pr, Nd or a noble gas.", "properties": {"valence offset": {"bar": "missed, with a mean error in a change of 0.92 eV, against a bar of 0.35 and 1.76 for predicting no change", "least_change_taken_as_resolved": "0.95 eV"}, "conduction offset": {"bar": "missed, with a mean error in a change of 0.70 eV, against a bar of 0.35 and 1.42 for predicting no change", "least_change_taken_as_resolved": "0.95 eV"}}}, "known_limit": "Our DFT code often warns that a k-mesh, which is shifted off Γ, lacks the crystal's symmetry. For 107 bulk crystals with that warning, the HSE06 gaps were within 0.1 eV of VASP's. Its effect on the slabs is untested.", "warnings": ["Nothing tests how far the two crystals would react in time, or whether this interface could be grown. Other faces, endings or oxygen contents can give very different values."], "caution": "Some of these results are doubtful; see the notes after them.", "substrate": {"formula": "PbS", "space_group": "Fm-3m", "lattice_lengths_A": [5.944, 5.944, 5.944], "face": "(111)", "cells_in_the_ending": 2, "outer_planes_before_relaxing": "Pb, S₂ at 1.7 Å", "on_the_relaxed_bare_face": "each element's outermost atom lies at a depth of 0.0 Å for Pb and 1.3 Å for S", "hse06_gap_eV": 0.3, "r2scan_rvv10_gap_without_spin_orbit_coupling_eV": 0.59, "spin_orbit_coupling_included": true, "bare_ionisation_energy_eV": 4.0, "bare_electron_affinity_eV": 3.7}, "film": {"formula": "Sc2Si2O7", "space_group": "C2/m", "lattice_lengths_A": [6.513, 8.496, 4.681], "face": "(010)", "cells_in_the_ending": 1, "outer_planes_before_relaxing": "ScO₂, Si₂O₃ at 1.6 Å, ScO₂ at 3.1 Å", "on_the_relaxed_bare_face": "each element's outermost atom lies at a depth of 0.0 Å for O, 0.1 Å for Sc and 1.3 Å for Si", "note": "The lattice lengths are the unstrained crystal's, and the bare levels the strained film's.", "hse06_gap_eV": 6.39, "r2scan_rvv10_gap_without_spin_orbit_coupling_eV": 4.94, "spin_orbit_coupling_included": false, "bare_ionisation_energy_eV": 7.42, "bare_electron_affinity_eV": 1.04}, "fit": "3 cells of Sc₂Si₂O₇(010) on 6 of PbS(111), with [101] along [1-21], in 91.8 Å² and 249 atoms; the film is strained by +4.6% and −1.6% in the plane and −2.0% along its normal", "values": {"valence_offset_eV": -3.57, "conduction_offset_eV": 2.52, "work_of_separation_J_per_m2": 0.84, "shortest_distance_across_A": 2.33, "interface_dipole_eV": -0.15, "alignment": "straddling (type I), with the lower conduction edge in PbS and the higher valence edge in PbS"}, "standard_errors": {}, "definitions": {"valence_offset_eV": "The film's valence edge less the substrate's.", "conduction_offset_eV": "The film's conduction edge less the substrate's.", "work_of_separation_J_per_m2": "The energy to part the interface into two relaxed slabs, with the film still strained.", "shortest_distance_across_A": "The shortest distance between an atom of the substrate and one of the film.", "interface_dipole_eV": "How far joining raises the film's levels against the substrate's, from where a common vacuum level puts them."}, "search": ["the learned potential PET-MAD, with D3's dispersion, relaxed 32 placings, and has a work of separation of 0.82 J/m² for this one", "PbS(111) is made neutral by a partly filled outer plane, and ends, before relaxing and in 2 cells of its face, in Pb, S₂ at 1.7 Å", "Sc₂Si₂O₇ ends, before relaxing and in one cell of its face, in ScO₂, Si₂O₃ at 1.6 Å, ScO₂ at 3.1 Å"], "other_endings": [], "bonding": "shortest distance across 2.33 Å (O–Pb, the film's atom first); contacts within 1.17 times their covalent radii and 0.7 Å of both atoms' shortest: O–Pb 2.2 per nm² at 2.33–2.42 Å, Sc–S 3.3 per nm² at 2.53–2.72 Å, Sc–Pb 1.1 per nm² at 3.21 Å", "structure": {"cell_A": [[0.0, 7.28, 0.0], [-12.61, 0.0, 0.0], [0.0, 0.0, 57.6]], "symbols": "Pb S S Pb Pb S S Pb Pb S S Pb Pb S S Pb Pb S S Pb Pb S S Pb Pb S S Pb Pb S S Pb Pb S S Pb Pb S S Pb Pb S S Pb Pb S S Pb Pb S S Pb Pb S S Pb Pb S S Pb Pb S S Pb Pb S S Pb Pb S S Pb Pb S S Pb Pb S S Pb Pb S S Pb Sc O O Si Si O O O O O Sc Sc O O Si Si O O O O O Sc Sc O O Si Si O O O O O Sc Sc O O Si Si O O O O O Sc Sc O O Si Si O O O O O Sc Sc O O Si Si O O O O O Sc Sc O O Si Si O O O O O Sc Sc O O Si Si O O O O O Sc Sc O O Si Si O O O O O Sc Sc O O Si Si O O O O O Sc Sc O O Si Si O O O O O Sc Sc O O Si Si O O O O O Sc Sc O O Si Si O O O O O Sc Sc O O Si Si O O O O O Sc Sc O O Si Si O O O O O Sc", "substrate_atoms": 84, "positions_from_the_learned_potential_A": [[-6.3, 6.24, 6.64], [-8.41, 5.03, 7.95], [-6.31, 1.09, 8.16], [-8.41, 0.05, 9.79], [-6.3, 3.64, 9.8], [-6.31, 5.99, 11.56], [-8.41, 2.51, 11.46], [-6.3, 1.21, 13.24], [-8.41, 4.85, 13.24], [-8.41, 0.0, 14.96], [-6.3, 3.64, 14.96], [-8.41, 2.43, 16.67], [-6.3, 6.07, 16.67], [-6.3, 1.21, 18.39], [-8.41, 4.85, 18.39], [-6.3, 3.64, 20.11], [-8.41, 0.0, 20.11], [-8.41, 2.43, 21.82], [-6.3, 6.07, 21.82], [-8.41, 4.85, 23.54], [-6.3, 1.21, 23.54], [-6.39, 3.72, 25.39], [-8.34, 7.23, 25.16], [-6.32, 6.02, 26.78], [-8.33, 2.45, 27.26], [-8.56, 4.73, 28.75], [-6.35, 2.0, 29.26], [-5.85, 6.77, 30.22], [-2.1, 6.24, 6.64], [-4.2, 5.03, 7.95], [-2.11, 1.09, 8.16], [-4.21, 0.05, 9.79], [-2.1, 3.64, 9.8], [-2.1, 5.99, 11.56], [-4.2, 2.51, 11.46], [-2.1, 1.21, 13.24], [-4.2, 4.85, 13.24], [-4.2, 0.0, 14.96], [-2.1, 3.64, 14.96], [-4.2, 2.43, 16.67], [-2.1, 6.07, 16.67], [-2.1, 1.21, 18.39], [-4.2, 4.85, 18.39], [-2.1, 3.64, 20.11], [-4.2, 0.0, 20.11], [-4.2, 2.43, 21.82], [-2.1, 6.07, 21.82], [-4.2, 4.85, 23.54], [-2.1, 1.21, 23.54], [-2.1, 3.66, 25.3], [-4.31, 7.26, 25.2], [-2.1, 6.21, 26.87], [-4.23, 2.59, 27.39], [-4.0, 5.14, 28.53], [-2.22, 1.39, 28.88], [-1.76, 4.25, 30.11], [-10.5, 6.24, 6.64], [-12.61, 5.03, 7.95], [-10.51, 1.09, 8.16], [-0.0, 0.05, 9.79], [-10.5, 3.64, 9.8], [-10.51, 5.99, 11.56], [-12.61, 2.51, 11.46], [-10.51, 1.21, 13.24], [-12.61, 4.85, 13.24], [0.0, 0.0, 14.96], [-10.51, 3.64, 14.96], [0.0, 2.43, 16.67], [-10.51, 6.07, 16.67], [-10.51, 1.21, 18.39], [-12.61, 4.85, 18.39], [-10.51, 3.64, 20.11], [0.0, 0.0, 20.11], [0.0, 2.43, 21.82], [-10.51, 6.07, 21.82], [0.0, 4.85, 23.54], [-10.51, 1.21, 23.54], [-10.51, 3.62, 25.3], [-12.54, 0.01, 25.07], [-10.38, 6.06, 26.98], [-0.06, 2.36, 26.94], [-12.57, 4.83, 28.3], [-10.69, 0.86, 29.06], [-10.64, 3.26, 30.1], [-2.48, 1.43, 50.86], [-4.44, 0.97, 50.96], [-4.72, 4.32, 50.96], [-3.81, 4.19, 49.63], [-5.35, 1.1, 49.63], [-6.68, 0.22, 49.76], [-3.12, 2.69, 49.44], [-6.04, 2.61, 49.44], [-4.65, 4.64, 48.27], [-4.51, 0.65, 48.27], [-2.48, 1.43, 47.87], [-4.58, 6.28, 47.0], [-2.38, 3.12, 46.68], [-6.78, 2.17, 46.69], [-5.91, 1.74, 45.37], [-3.25, 3.55, 45.37], [-4.59, 2.65, 45.37], [-5.31, 0.21, 45.37], [-3.85, 5.08, 45.37], [-6.77, 2.17, 44.04], [-2.39, 3.12, 44.04], [-4.58, 6.28, 43.77], [-2.48, 1.43, 42.81], [-4.49, 0.69, 42.54], [-4.67, 4.59, 42.54], [-3.81, 4.17, 41.21], [-5.35, 1.12, 41.21], [-6.69, 0.22, 41.21], [-3.2, 2.64, 41.21], [-5.95, 2.65, 41.21], [-4.67, 4.59, 39.88], [-4.5, 0.7, 39.87], [-2.48, 1.43, 39.6], [-4.58, 6.28, 38.64], [-2.39, 3.12, 38.37], [-6.77, 2.17, 38.37], [-5.91, 1.74, 37.04], [-3.25, 3.55, 37.04], [-4.59, 2.65, 37.04], [-5.31, 0.21, 37.04], [-3.85, 5.08, 37.04], [-6.76, 2.16, 35.7], [-2.4, 3.14, 35.7], [-4.58, 6.26, 35.47], [-2.49, 1.44, 34.54], [-4.51, 0.68, 34.24], [-4.66, 4.6, 34.18], [-3.87, 4.18, 32.8], [-5.34, 1.06, 32.9], [-6.6, 0.06, 32.73], [-3.2, 2.66, 32.86], [-6.07, 2.52, 32.92], [-4.83, 4.39, 31.52], [-4.43, 0.71, 31.57], [-2.42, 1.39, 31.41], [-6.68, 3.86, 50.86], [-8.64, 3.4, 50.96], [-8.93, 6.74, 50.96], [-8.02, 6.62, 49.63], [-9.55, 3.53, 49.63], [-10.89, 2.65, 49.76], [-7.32, 5.11, 49.44], [-10.24, 5.03, 49.44], [-8.85, 7.06, 48.27], [-8.72, 3.08, 48.27], [-6.68, 3.86, 47.87], [-8.78, 1.43, 47.0], [-6.58, 5.54, 46.68], [-10.99, 4.6, 46.69], [-10.12, 4.17, 45.37], [-7.45, 5.98, 45.37], [-8.79, 5.08, 45.37], [-9.51, 2.64, 45.37], [-8.05, 0.23, 45.37], [-10.97, 4.59, 44.04], [-6.6, 5.55, 44.04], [-8.78, 1.43, 43.77], [-6.68, 3.86, 42.81], [-8.7, 3.12, 42.54], [-8.87, 7.02, 42.54], [-8.01, 6.59, 41.21], [-9.56, 3.55, 41.21], [-10.89, 2.65, 41.21], [-7.41, 5.06, 41.21], [-10.16, 5.08, 41.21], [-8.87, 7.02, 39.88], [-8.7, 3.12, 39.87], [-6.68, 3.86, 39.6], [-8.78, 1.43, 38.64], [-6.6, 5.55, 38.37], [-10.97, 4.59, 38.37], [-10.12, 4.17, 37.04], [-7.45, 5.98, 37.04], [-8.79, 5.08, 37.04], [-9.51, 2.64, 37.04], [-8.05, 0.23, 37.04], [-10.98, 4.62, 35.71], [-6.6, 5.55, 35.71], [-8.78, 1.43, 35.46], [-6.68, 3.86, 34.5], [-8.72, 3.18, 34.3], [-8.83, 7.04, 34.17], [-8.03, 6.53, 32.83], [-9.56, 3.61, 32.97], [-10.95, 2.76, 32.99], [-7.42, 4.99, 32.86], [-10.2, 5.13, 32.87], [-8.85, 6.86, 31.48], [-8.77, 3.14, 31.62], [-6.76, 3.6, 31.33], [-10.89, 6.28, 50.86], [-0.23, 5.83, 50.96], [-0.52, 1.89, 50.96], [-12.22, 1.76, 49.63], [-1.14, 5.95, 49.63], [-2.48, 5.07, 49.76], [-11.53, 0.26, 49.44], [-1.83, 0.18, 49.44], [-0.44, 2.21, 48.27], [-0.31, 5.51, 48.27], [-10.88, 6.28, 47.87], [-0.38, 3.86, 47.0], [-10.78, 0.69, 46.68], [-2.58, 7.03, 46.69], [-1.71, 6.59, 45.37], [-11.66, 1.12, 45.37], [-0.38, 0.22, 45.37], [-1.1, 5.06, 45.37], [-12.26, 2.65, 45.37], [-2.57, 7.02, 44.04], [-10.8, 0.7, 44.04], [-0.37, 3.86, 43.77], [-10.88, 6.28, 42.81], [-0.29, 5.55, 42.54], [-0.46, 2.17, 42.54], [-12.22, 1.74, 41.21], [-1.15, 5.98, 41.21], [-2.48, 5.08, 41.21], [-11.61, 0.21, 41.21], [-1.75, 0.23, 41.21], [-0.46, 2.17, 39.88], [-0.29, 5.55, 39.87], [-10.88, 6.28, 39.6], [-0.38, 3.86, 38.64], [-10.8, 0.69, 38.37], [-2.57, 7.02, 38.37], [-1.71, 6.59, 37.04], [-11.66, 1.12, 37.04], [-0.38, 0.22, 37.04], [-1.1, 5.06, 37.04], [-12.26, 2.65, 37.04], [-2.57, 7.02, 35.71], [-10.8, 0.69, 35.71], [-0.37, 3.86, 35.46], [-10.88, 6.29, 34.48], [-0.31, 5.51, 34.15], [-0.5, 2.15, 34.25], [-12.24, 1.81, 32.91], [-1.15, 5.97, 32.82], [-2.52, 5.08, 32.68], [-11.53, 0.31, 32.89], [-1.8, 0.2, 32.93], [-0.48, 2.12, 31.57], [-0.29, 5.78, 31.46], [-10.81, 6.55, 31.31]], "relaxed_positions_A": [[-6.3, 6.24, 6.64], [-8.41, 5.03, 7.95], [-6.31, 1.09, 8.16], [-8.41, 0.05, 9.79], [-6.3, 3.64, 9.8], [-6.31, 5.99, 11.56], [-8.41, 2.51, 11.46], [-6.3, 1.21, 13.24], [-8.41, 4.85, 13.24], [-8.41, 0.0, 14.96], [-6.3, 3.64, 14.96], [-8.41, 2.43, 16.67], [-6.3, 6.07, 16.67], [-6.3, 1.21, 18.39], [-8.41, 4.85, 18.39], [-6.3, 3.64, 20.11], [-8.41, 0.0, 20.11], [-8.41, 2.43, 21.82], [-6.3, 6.07, 21.82], [-8.41, 4.85, 23.54], [-6.3, 1.21, 23.54], [-6.39, 3.72, 25.4], [-8.33, 7.25, 25.18], [-6.32, 6.05, 26.78], [-8.32, 2.45, 27.23], [-8.54, 4.72, 28.77], [-6.33, 1.97, 29.25], [-5.85, 6.73, 30.19], [-2.1, 6.24, 6.64], [-4.2, 5.03, 7.95], [-2.11, 1.09, 8.16], [-4.21, 0.05, 9.79], [-2.1, 3.64, 9.8], [-2.1, 5.99, 11.56], [-4.2, 2.51, 11.46], [-2.1, 1.21, 13.24], [-4.2, 4.85, 13.24], [-4.2, 0.0, 14.96], [-2.1, 3.64, 14.96], [-4.2, 2.43, 16.67], [-2.1, 6.07, 16.67], [-2.1, 1.21, 18.39], [-4.2, 4.85, 18.39], [-2.1, 3.64, 20.11], [-4.2, 0.0, 20.11], [-4.2, 2.43, 21.82], [-2.1, 6.07, 21.82], [-4.2, 4.85, 23.54], [-2.1, 1.21, 23.54], [-2.11, 3.67, 25.32], [-4.31, 7.27, 25.23], [-2.09, 6.24, 26.87], [-4.23, 2.6, 27.36], [-3.99, 5.15, 28.55], [-2.22, 1.37, 28.87], [-1.75, 4.22, 30.09], [-10.5, 6.24, 6.64], [-12.61, 5.03, 7.95], [-10.51, 1.09, 8.16], [-0.0, 0.05, 9.79], [-10.5, 3.64, 9.8], [-10.51, 5.99, 11.56], [-12.61, 2.51, 11.46], [-10.51, 1.21, 13.24], [-12.61, 4.85, 13.24], [0.0, 0.0, 14.96], [-10.51, 3.64, 14.96], [0.0, 2.43, 16.67], [-10.51, 6.07, 16.67], [-10.51, 1.21, 18.39], [-12.61, 4.85, 18.39], [-10.51, 3.64, 20.11], [0.0, 0.0, 20.11], [0.0, 2.43, 21.82], [-10.51, 6.07, 21.82], [0.0, 4.85, 23.54], [-10.51, 1.21, 23.54], [-10.5, 3.62, 25.32], [-12.53, 0.01, 25.1], [-10.37, 6.07, 26.95], [-0.05, 2.38, 26.92], [-12.56, 4.86, 28.31], [-10.71, 0.85, 29.08], [-10.61, 3.27, 30.07], [-2.49, 1.42, 50.85], [-4.45, 0.96, 50.96], [-4.74, 4.3, 50.96], [-3.83, 4.18, 49.63], [-5.36, 1.08, 49.63], [-6.69, 0.2, 49.76], [-3.13, 2.67, 49.44], [-6.05, 2.59, 49.44], [-4.66, 4.62, 48.27], [-4.53, 0.64, 48.27], [-2.49, 1.41, 47.86], [-4.59, 6.27, 47.0], [-2.39, 3.1, 46.68], [-6.8, 2.16, 46.68], [-5.92, 1.72, 45.37], [-3.26, 3.53, 45.37], [-4.6, 2.63, 45.37], [-5.32, 0.19, 45.37], [-3.86, 5.07, 45.37], [-6.78, 2.15, 44.04], [-2.41, 3.11, 44.03], [-4.59, 6.27, 43.76], [-2.49, 1.41, 42.8], [-4.51, 0.68, 42.53], [-4.68, 4.58, 42.53], [-3.82, 4.15, 41.2], [-5.36, 1.11, 41.2], [-6.7, 0.21, 41.2], [-3.22, 2.62, 41.2], [-5.97, 2.64, 41.2], [-4.68, 4.58, 39.87], [-4.51, 0.68, 39.87], [-2.49, 1.41, 39.6], [-4.59, 6.27, 38.64], [-2.4, 3.1, 38.36], [-6.78, 2.15, 38.37], [-5.92, 1.72, 37.04], [-3.26, 3.53, 37.04], [-4.6, 2.63, 37.04], [-5.32, 0.19, 37.04], [-3.86, 5.07, 37.04], [-6.78, 2.15, 35.71], [-2.41, 3.12, 35.71], [-4.6, 6.25, 35.44], [-2.52, 1.43, 34.52], [-4.53, 0.67, 34.24], [-4.67, 4.58, 34.18], [-3.89, 4.15, 32.8], [-5.36, 1.04, 32.89], [-6.62, 0.03, 32.73], [-3.22, 2.63, 32.87], [-6.09, 2.5, 32.91], [-4.86, 4.37, 31.53], [-4.44, 0.69, 31.57], [-2.43, 1.37, 31.39], [-6.69, 3.84, 50.85], [-8.65, 3.38, 50.96], [-8.94, 6.73, 50.96], [-8.03, 6.6, 49.63], [-9.56, 3.51, 49.63], [-10.9, 2.63, 49.76], [-7.34, 5.1, 49.44], [-10.25, 5.02, 49.44], [-8.86, 7.05, 48.27], [-8.73, 3.06, 48.27], [-6.69, 3.84, 47.86], [-8.8, 1.42, 47.0], [-6.59, 5.53, 46.68], [-11.0, 4.58, 46.68], [-10.13, 4.15, 45.37], [-7.47, 5.96, 45.37], [-8.8, 5.06, 45.37], [-9.52, 2.62, 45.37], [-8.07, 0.21, 45.37], [-10.98, 4.58, 44.04], [-6.61, 5.53, 44.03], [-8.79, 1.41, 43.76], [-6.69, 3.84, 42.8], [-8.71, 3.1, 42.53], [-8.88, 7.01, 42.53], [-8.03, 6.58, 41.2], [-9.57, 3.53, 41.2], [-10.9, 2.63, 41.2], [-7.42, 5.05, 41.2], [-10.17, 5.07, 41.2], [-8.88, 7.01, 39.87], [-8.71, 3.11, 39.87], [-6.69, 3.84, 39.6], [-8.79, 1.41, 38.64], [-6.61, 5.53, 38.36], [-10.98, 4.58, 38.37], [-10.13, 4.15, 37.04], [-7.47, 5.96, 37.04], [-8.8, 5.06, 37.04], [-9.52, 2.62, 37.04], [-8.07, 0.21, 37.04], [-11.0, 4.6, 35.71], [-6.6, 5.52, 35.71], [-8.79, 1.41, 35.44], [-6.7, 3.84, 34.48], [-8.74, 3.16, 34.3], [-8.84, 7.02, 34.18], [-8.05, 6.51, 32.83], [-9.58, 3.59, 32.97], [-10.96, 2.74, 32.99], [-7.44, 4.97, 32.87], [-10.22, 5.11, 32.88], [-8.89, 6.85, 31.5], [-8.77, 3.13, 31.63], [-6.77, 3.58, 31.29], [-10.9, 6.27, 50.85], [-0.25, 5.81, 50.96], [-0.53, 1.87, 50.96], [-12.23, 1.75, 49.63], [-1.16, 5.94, 49.63], [-2.49, 5.06, 49.76], [-11.54, 0.24, 49.44], [-1.84, 0.16, 49.44], [-0.46, 2.19, 48.27], [-0.32, 5.49, 48.27], [-10.89, 6.27, 47.86], [-0.39, 3.84, 47.0], [-10.8, 0.67, 46.68], [-2.59, 7.01, 46.68], [-1.72, 6.58, 45.37], [-11.67, 1.11, 45.37], [-0.39, 0.21, 45.37], [-1.11, 5.05, 45.37], [-12.27, 2.64, 45.37], [-2.58, 7.01, 44.04], [-10.81, 0.68, 44.03], [-0.39, 3.84, 43.76], [-10.9, 6.27, 42.8], [-0.3, 5.53, 42.53], [-0.48, 2.15, 42.53], [-12.23, 1.72, 41.2], [-1.16, 5.96, 41.2], [-2.5, 5.06, 41.2], [-11.62, 0.19, 41.2], [-1.76, 0.21, 41.2], [-0.48, 2.15, 39.87], [-0.3, 5.53, 39.87], [-10.89, 6.27, 39.6], [-0.39, 3.84, 38.64], [-10.81, 0.68, 38.36], [-2.58, 7.01, 38.37], [-1.72, 6.58, 37.04], [-11.67, 1.11, 37.04], [-0.39, 0.21, 37.04], [-1.11, 5.05, 37.04], [-12.27, 2.64, 37.04], [-2.59, 7.0, 35.71], [-10.81, 0.67, 35.71], [-0.38, 3.84, 35.44], [-10.9, 6.27, 34.46], [-0.33, 5.5, 34.15], [-0.51, 2.12, 34.26], [-12.25, 1.78, 32.91], [-1.18, 5.95, 32.83], [-2.54, 5.07, 32.68], [-11.55, 0.28, 32.89], [-1.82, 0.18, 32.94], [-0.51, 2.09, 31.58], [-0.3, 5.76, 31.46], [-10.84, 6.54, 31.28]], "largest_force_eV_per_A": 0.016}, "notes_on_the_results": {"warnings": ["PbS's bare levels, and so the dipole, are those of its partly filled plane, and may be far from a real surface's. So may the line-up, where the crystals hardly bond.", "Spin–orbit coupling may close or invert PbS's gap, so its edges may be out by a few tenths of an eV.", "The joined cell has rearranged, moving an atom of Pb in PbS by 3.1 Å, and another search could end elsewhere.", "The comparison with measurements had no search of the whole zone, and took every spin–orbit shift from r²SCAN, so it doesn't test how the edges of PbS are found here."]}, "run_times": ["structure search with the learned potential PET-MAD and D3 (249 atoms): 1,239 s on 16 vCPUs (AMD EPYC).", "r²SCAN+rVV10 potentials and edges of a bulk crystal in our DFT code, 2 runs (2 to 11 atoms): 5 s each on 16 vCPUs (AMD EPYC).", "HSE06 band edges of a bulk crystal in our DFT code, 2 runs (2 to 11 atoms): 7 to 8 s each on 16 vCPUs (AMD EPYC).", "r²SCAN+rVV10 relaxation of a slab in our DFT code, 3 runs (84 to 249 atoms): 56 to 868 s each on 16 vCPUs (AMD EPYC, Intel Xeon).", "r²SCAN+rVV10 single point of a slab in our DFT code, 3 runs (84 to 249 atoms): 51 to 408 s each on 16 vCPUs (AMD EPYC, Intel Xeon).", "HSE06 band edges of PbS, at listed points and over the zone, in our DFT code (2 atoms): 9 s on 16 vCPUs (AMD EPYC).", "HSE06 band edges of PbS over the zone, without and with spin–orbit coupling, each started from r²SCAN, in our DFT code (2 atoms): 54 s on 16 vCPUs (Intel Xeon).", "HSE06 band edges of Sc₂Si₂O₇, at listed points and over the zone, in our DFT code (11 atoms): 10 s on 16 vCPUs (AMD EPYC)."]}